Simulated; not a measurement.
{"series": "Diffusion of In along interfaces of Ir (fcc)", "what_changes": "the liner or cap", "about": "These values are gathered from the members' own records, and the series may have further members that aren't given here. A pair of members is compared in the methods that have both. The methods disagree on it if two put it in opposite orders, each by more than any stated margin, and it's otherwise too close to tell if one is within that margin. Signs are counted likewise. A percentage is null where the mean size is within the margin. Agreement between methods doesn't show that they're right.", "quantities": [{"quantity": "activation energy in the easiest direction, in eV", "methods_and_checks": ["r²SCAN forms and saddles in the DFT code, from a learned potential's search, with the other methods as single points on those structures, scaled to their own lattices. They're at 0 K, with one defect in a small periodic cell. Each activation energy counts from the lowest state in its own cell, so an interface that binds the mover can have a higher one than the crystal and still carry more. H, B, C, N and O were made to travel only as interstitials. Guests weren't tried inside the liner or cap. This sort missed its lab check, of activation energies along wires' interfaces. Differences between liners or caps were off by 0.39 eV, or 128% of their measured size. Real liners and caps are often amorphous, and ours are crystals."], "members": [{"member": "coincidence interface of Ir(111) with O-terminated α-quartz SiO2(0001)", "note": "For In in place of Ir, with one Ir vacancy, at the interface: in this narrow cell it can travel through its periodic image, by a closed row of displaced atoms or by leaving a part of itself behind, which is no lone defect's route. Such forms, and the hops whose proposed paths do so, were set aside. For In as an interstitial, or on a site beside an interstitial Ir atom, at the interface: the host can rebuild around it into a structure that is 0.18 eV lower in r²SCAN, at the relaxations' settings. That was set aside, so its forms here are only metastable, and a route through rebuilt ones might have a lower top. For In as an interstitial, or on a site beside an interstitial Ir atom, at the interface: its highest hop along [-101] moves 5 atoms at once, by 7.9 Å in all, in a cell only 9.8 Å wide, so its barrier may depend on that width.", "r²SCAN": 1.72, "PBEsol": 1.89, "RPBE": 1.85}, {"member": "coincidence interface of Ir(111) with Ti-terminated TiN(111)", "note": "For In in place of Ir, with one Ir vacancy, at the interface: the host can rebuild around it into a structure that is 0.73 eV lower in r²SCAN, at the relaxations' settings. That was set aside, so its forms here are only metastable, and a route through rebuilt ones might have a lower top.", "r²SCAN": 3.57, "PBEsol": 3.81, "RPBE": 3.29}], "agreement": {"margin": 0.05, "all methods": {"on_each_member's_sign": {"agree": 2, "disagree": 0}, "on_each_pair's_order": {"agree": 1, "disagree": 0}}, "PBEsol against r²SCAN": {"on_each_member's_sign": {"agree": 2, "disagree": 0}, "on_each_pair's_order": {"agree": 1, "disagree": 0}, "mean_difference": 0.205, "mean_absolute_difference_as_percent_of_the_mean_size": 7.8, "mean_absolute_difference_in_changes_between_members_as_percent_of_their_mean_size": 3.8}, "RPBE against r²SCAN": {"on_each_member's_sign": {"agree": 2, "disagree": 0}, "on_each_pair's_order": {"agree": 1, "disagree": 0}, "mean_difference": -0.075, "mean_absolute_difference_as_percent_of_the_mean_size": 7.8, "mean_absolute_difference_in_changes_between_members_as_percent_of_their_mean_size": 22.2}}}, {"quantity": "segregation energy of the lowest state, in eV (negative where it's bound)", "methods_and_checks": ["r²SCAN forms and saddles in the DFT code, from a learned potential's search, with the other methods as single points on those structures, scaled to their own lattices. They're at 0 K, with one defect in a small periodic cell. Each activation energy counts from the lowest state in its own cell, so an interface that binds the mover can have a higher one than the crystal and still carry more. H, B, C, N and O were made to travel only as interstitials. Guests weren't tried inside the liner or cap. This sort missed its lab check, of activation energies along wires' interfaces. Differences between liners or caps were off by 0.39 eV, or 128% of their measured size. Real liners and caps are often amorphous, and ours are crystals."], "members": [{"member": "coincidence interface of Ir(111) with O-terminated α-quartz SiO2(0001)", "note": "For In in place of Ir, with one Ir vacancy, at the interface: in this narrow cell it can travel through its periodic image, by a closed row of displaced atoms or by leaving a part of itself behind, which is no lone defect's route. Such forms, and the hops whose proposed paths do so, were set aside. For In as an interstitial, or on a site beside an interstitial Ir atom, at the interface: the host can rebuild around it into a structure that is 0.18 eV lower in r²SCAN, at the relaxations' settings. That was set aside, so its forms here are only metastable, and a route through rebuilt ones might have a lower top. For In as an interstitial, or on a site beside an interstitial Ir atom, at the interface: its highest hop along [-101] moves 5 atoms at once, by 7.9 Å in all, in a cell only 9.8 Å wide, so its barrier may depend on that width.", "r²SCAN": -1.99, "PBEsol": -2.07, "RPBE": -1.83}, {"member": "coincidence interface of Ir(111) with Ti-terminated TiN(111)", "note": "For In in place of Ir, with one Ir vacancy, at the interface: the host can rebuild around it into a structure that is 0.73 eV lower in r²SCAN, at the relaxations' settings. That was set aside, so its forms here are only metastable, and a route through rebuilt ones might have a lower top.", "r²SCAN": -0.41, "PBEsol": -0.39, "RPBE": -0.39}], "agreement": {"margin": 0.05, "all methods": {"on_each_member's_sign": {"agree": 2, "disagree": 0}, "on_each_pair's_order": {"agree": 1, "disagree": 0}}, "PBEsol against r²SCAN": {"on_each_member's_sign": {"agree": 2, "disagree": 0}, "on_each_pair's_order": {"agree": 1, "disagree": 0}, "mean_difference": -0.03, "mean_absolute_difference_as_percent_of_the_mean_size": 4.2, "mean_absolute_difference_in_changes_between_members_as_percent_of_their_mean_size": 6.3}, "RPBE against r²SCAN": {"on_each_member's_sign": {"agree": 2, "disagree": 0}, "on_each_pair's_order": {"agree": 1, "disagree": 0}, "mean_difference": 0.09, "mean_absolute_difference_as_percent_of_the_mean_size": 7.5, "mean_absolute_difference_in_changes_between_members_as_percent_of_their_mean_size": 8.9}}}, {"quantity": "activation energy in the easiest direction less the perfect crystal's, in eV", "methods_and_checks": ["r²SCAN forms and saddles in the DFT code, from a learned potential's search, with the other methods as single points on those structures, scaled to their own lattices. They're at 0 K, with one defect in a small periodic cell. Each activation energy counts from the lowest state in its own cell, so an interface that binds the mover can have a higher one than the crystal and still carry more. H, B, C, N and O were made to travel only as interstitials. Guests weren't tried inside the liner or cap. This sort missed its lab check, of activation energies along wires' interfaces. Differences between liners or caps were off by 0.39 eV, or 128% of their measured size. Real liners and caps are often amorphous, and ours are crystals."], "members": [{"member": "coincidence interface of Ir(111) with O-terminated α-quartz SiO2(0001)", "note": "For In in place of Ir, with one Ir vacancy, at the interface: in this narrow cell it can travel through its periodic image, by a closed row of displaced atoms or by leaving a part of itself behind, which is no lone defect's route. Such forms, and the hops whose proposed paths do so, were set aside. For In as an interstitial, or on a site beside an interstitial Ir atom, at the interface: the host can rebuild around it into a structure that is 0.18 eV lower in r²SCAN, at the relaxations' settings. That was set aside, so its forms here are only metastable, and a route through rebuilt ones might have a lower top. For In as an interstitial, or on a site beside an interstitial Ir atom, at the interface: its highest hop along [-101] moves 5 atoms at once, by 7.9 Å in all, in a cell only 9.8 Å wide, so its barrier may depend on that width.", "r²SCAN": -2.22, "PBEsol": -2.39, "RPBE": -1.82}, {"member": "coincidence interface of Ir(111) with Ti-terminated TiN(111)", "note": "For In in place of Ir, with one Ir vacancy, at the interface: the host can rebuild around it into a structure that is 0.73 eV lower in r²SCAN, at the relaxations' settings. That was set aside, so its forms here are only metastable, and a route through rebuilt ones might have a lower top.", "r²SCAN": -0.37, "PBEsol": -0.47, "RPBE": -0.38}], "agreement": {"margin": 0.05, "all methods": {"on_each_member's_sign": {"agree": 2, "disagree": 0}, "on_each_pair's_order": {"agree": 1, "disagree": 0}}, "PBEsol against r²SCAN": {"on_each_member's_sign": {"agree": 2, "disagree": 0}, "on_each_pair's_order": {"agree": 1, "disagree": 0}, "mean_difference": -0.135, "mean_absolute_difference_as_percent_of_the_mean_size": 10.4, "mean_absolute_difference_in_changes_between_members_as_percent_of_their_mean_size": 3.8}, "RPBE against r²SCAN": {"on_each_member's_sign": {"agree": 2, "disagree": 0}, "on_each_pair's_order": {"agree": 1, "disagree": 0}, "mean_difference": 0.195, "mean_absolute_difference_as_percent_of_the_mean_size": 15.8, "mean_absolute_difference_in_changes_between_members_as_percent_of_their_mean_size": 22.2}}}, {"quantity": "activation energy of that mover's dilute flux in the easiest direction less the perfect crystal's, in eV (with the segregation energy counted)", "methods_and_checks": ["r²SCAN forms and saddles in the DFT code, from a learned potential's search, with the other methods as single points on those structures, scaled to their own lattices. They're at 0 K, with one defect in a small periodic cell. Each activation energy counts from the lowest state in its own cell, so an interface that binds the mover can have a higher one than the crystal and still carry more. H, B, C, N and O were made to travel only as interstitials. Guests weren't tried inside the liner or cap. This sort missed its lab check, of activation energies along wires' interfaces. Differences between liners or caps were off by 0.39 eV, or 128% of their measured size. Real liners and caps are often amorphous, and ours are crystals."], "members": [{"member": "coincidence interface of Ir(111) with O-terminated α-quartz SiO2(0001)", "note": "For In in place of Ir, with one Ir vacancy, at the interface: in this narrow cell it can travel through its periodic image, by a closed row of displaced atoms or by leaving a part of itself behind, which is no lone defect's route. Such forms, and the hops whose proposed paths do so, were set aside. For In as an interstitial, or on a site beside an interstitial Ir atom, at the interface: the host can rebuild around it into a structure that is 0.18 eV lower in r²SCAN, at the relaxations' settings. That was set aside, so its forms here are only metastable, and a route through rebuilt ones might have a lower top. For In as an interstitial, or on a site beside an interstitial Ir atom, at the interface: its highest hop along [-101] moves 5 atoms at once, by 7.9 Å in all, in a cell only 9.8 Å wide, so its barrier may depend on that width.", "r²SCAN": -4.21, "PBEsol": -4.46, "RPBE": -3.65}, {"member": "coincidence interface of Ir(111) with Ti-terminated TiN(111)", "note": "For In in place of Ir, with one Ir vacancy, at the interface: the host can rebuild around it into a structure that is 0.73 eV lower in r²SCAN, at the relaxations' settings. That was set aside, so its forms here are only metastable, and a route through rebuilt ones might have a lower top.", "r²SCAN": -0.78, "PBEsol": -0.86, "RPBE": -0.77}], "agreement": {"margin": 0.05, "all methods": {"on_each_member's_sign": {"agree": 2, "disagree": 0}, "on_each_pair's_order": {"agree": 1, "disagree": 0}}, "PBEsol against r²SCAN": {"on_each_member's_sign": {"agree": 2, "disagree": 0}, "on_each_pair's_order": {"agree": 1, "disagree": 0}, "mean_difference": -0.165, "mean_absolute_difference_as_percent_of_the_mean_size": 6.6, "mean_absolute_difference_in_changes_between_members_as_percent_of_their_mean_size": 5.0}, "RPBE against r²SCAN": {"on_each_member's_sign": {"agree": 2, "disagree": 0}, "on_each_pair's_order": {"agree": 1, "disagree": 0}, "mean_difference": 0.285, "mean_absolute_difference_as_percent_of_the_mean_size": 11.4, "mean_absolute_difference_in_changes_between_members_as_percent_of_their_mean_size": 16.0}}}]}